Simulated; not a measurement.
{"reaction": "MoO2Br2 + Si(OSiH3)3 → MoOBr2 + Si(O)(OSiH3)3", "site": "Si(OSiH3)3 stands for an E′ centre, which is a threefold Si with an unpaired electron. The surface is silica.", "what": "Abstraction. It breaks Mo–O, and makes Si–O.", "about": "In area-selective deposition, unwanted growth often starts at a few sites or flaws of the surface that should stay bare. This is one first reaction at such a site, of a precursor, a fragment of one, an inhibitor, a co-reactant or a by-product. The second reactant is a small molecule that stands for one site of a surface, and its other groups only cap the bonds that would go on into the solid. It's free in the gas, so it lacks the solid's stiffness, crowding and neighbouring sites, and a cap that bends round and binds can set a value or a trend. Each molecule is taken as a monomer, though some dimerise, as many of Al's do. The entropies and rates are those of two free molecules, so they don't give a chance of sticking to a surface. The reaction was listed by rule, so the same pair may react faster in another way, and its molecules may never have been made. A complex may be held by a cap, and needn't be the lowest. Formulas show which atoms were joined at the start, and no multiple bonds.", "method": {"program": "PySCF 2.15.1, in Gaussian basis sets with density fitting. Elements beyond Kr have scalar-relativistic core potentials, and lighter ones no relativity.", "search": "The learned potential OrbMol-v2 searched each molecule's shapes, conformers and spins. It sought the path from random guesses with the bonds half made, and by drawing the free molecules together, and followed each saddle down on both sides. Isomers of one complex are taken to interconvert freely.", "structures": "The lowest few forms of each molecule and the lowest path's saddles were relaxed in ωB97X-D3(BJ), in def2-TZVP with def2-SVP on C and H. So were that path's intermediates, and the reactants' complex and the deepest one where the potential binds them by over 34 kJ/mol, in one whole spin. That functional also gave the harmonic vibrations (by finite differences), the dipoles, the Mayer bond orders and the Hirshfeld charges, whose free atoms are spherical, spin-restricted Hartree–Fock ones.", "energies": "Single points on those structures in def2-TZVPD, with no counterpoise correction. ωB97M-V is the main method, and each molecule has the spin that is lowest in it. Open shells are unrestricted, and so is a singlet saddle, pair's complex or molecule with a partly filled d shell, where ωB97X-D3(BJ) finds that lower. Those states were tested for stability only in that functional, from which the others start. The d⁰ molecules of Cr, Ru and Os were tested too, unless a doubt says otherwise, but are taken as open shells only where all four functionals prefer that by 8 kJ/mol or more, since exact exchange favours it. Other singlet molecules are restricted and untested. r²SCAN has no exact exchange, and usually puts barriers too low. Spin–orbit coupling is left out, but for the levels of free O, OH and halogen atoms, which are from separate first-order PBE0 runs in our DFT code.", "CCSD(T)": "On restricted Hartree–Fock orbitals with a frozen core, in def2-TZVPP, plus MP2's change on going to def2-QZVPP. It isn't extrapolated to a complete basis. Transition metals' outer s and p shells, and the d shells of Ga to Br and In to I, are correlated in these valence bases with no counterpoise correction, which overbinds their saddles and complexes (by up to 26 kJ/mol, or 39%, in a few tests in MP2).", "thermal_terms": "Ideal gases at 1 bar, of rigid rotors with unscaled harmonic vibrations, each in one conformer. The entropy of modes under about 100 cm⁻¹ is damped by Grimme's formula. All the methods share these terms.", "rates": "Transition-state theory from the free reactants over each saddle, with Eckart's tunnelling. That is in series with their meeting, as hard spheres 5 Å across, and with the products' parting, by detailed balance with such a meeting (or for a single product, with its falling apart at kT/h). They're forward rates, in the limit of high pressure, with any complex in a steady state. An error of 10 kJ/mol changes one eightfold at 300 °C. The shared entropies' error can be tenfold too, and isn't in the spread."}, "known_errors": ["Against measurements on small molecules, ωB97M-V missed three of our five marks. Its reaction enthalpies are off by 7 kJ/mol on average (8%) in 27 cases with no transition metal, which passed, and by 20 (24%) in 14 with one, which missed. Its 16 rates of abstraction are off threefold on average, which passed. Its 12 other rates are off twentyfold, and their changes between like cases by 106%, which missed. The worst are its only two of transition metals: Ti(NMe2)4 with NH3 is ten million times too slow, for no known reason, and Fe(CO)4 with H2, which changes spin, 20,000 times too fast. Its 20 activation energies are off by 7 kJ/mol (42%), which missed. In that order CCSD(T), which lacks that Ti case, is off by 6%, 16%, elevenfold, eightfold and 21%. Four more cases have no calculated rate. Nearly all the rates are of silanes and germanes, and none is of Mo, W, Ru, Rh or Ir, nor of an exchange between centres, a silylation, an addition to an oxo or a transfer of O.", "In 47 random cases with a rate, most of them small, a separate search from other random starts gave one over ten times higher in 1 (2%), by 300,000 times, and over ten times lower in 2.", "DFT refines only the potential's lowest saddle for a stage, unless that fails. ", "No site's model was checked against a measurement on a surface. So a small difference between two sites may be chance."], "molecules": {"MoO2Br2": {"spin": "singlet", "reacting_bonds": ["Mo–O 1.66 Å, order 2.00"], "charges_e": ["Mo +0.83"], "dipole_D": 1.25, "symmetry_number": 2}, "Si(OSiH3)3": {"spin": "doublet", "dipole_D": 0.33, "symmetry_number": 3}, "MoOBr2": {"spin": "triplet", "other_spins_over_it_kJ_mol": {"singlet, as one determinant that mixes spins (⟨S²⟩ is 0.90 in ωB97M-V), so the pure spin's gap can be twice this": {"ωB97M-V": 28.1, "PW6B95-D3(BJ)": 25.6, "PBE0-D3(BJ)": 28.4, "r²SCAN-D4": 24.3}}, "charges_e": ["Mo +0.67"], "dipole_D": 0.15, "symmetry_number": 2}, "Si(O)(OSiH3)3": {"spin": "doublet", "reacting_bonds": ["Si–O 1.67 Å, order 1.19"], "charges_e": ["Si +0.61"], "dipole_D": 1.33, "symmetry_number": 1}}, "reaction_enthalpy_at_298_K_kJ_mol": {"ωB97M-V": 53.2, "PW6B95-D3(BJ)": 82.8, "PBE0-D3(BJ)": 88.2, "r²SCAN-D4": 129.3, "CCSD(T)": 101.2, "range": "76.1 kJ/mol, 84% of their mean size", "signs": "agree"}, "of_which_zero_point_kJ_mol": -1.3, "reaction_entropy_at_298_K_J_mol_K": 29.9, "ωB97M-V_reaction_free_energy_at_1_bar_kJ_mol": {"100 °C": 42.3, "200 °C": 39.6, "300 °C": 37.0, "400 °C": 34.4}, "paths": [{"whole_spin": "doublet", "tries": 88, "path": "The lowest found. A lower one may exist.", "stages": [{"no_barrier": "On the potential the free reactants can fall together into the products' complex with no barrier. ωB97X-D3(BJ) single points at 17 places on that approach, from +5 to -357 kJ/mol over those molecules in their lowest spins, show none over 4 kJ/mol, though one between two of them wouldn't show, and that functional and basis tend to bind more than ωB97M-V does."}], "lowest_complexes_found": [{"what": "the products' complex", "enthalpy_over_the_free_reactants_at_298_K_kJ_mol": {"ωB97M-V": -352.0, "PW6B95-D3(BJ)": -332.0, "PBE0-D3(BJ)": -319.3, "r²SCAN-D4": -282.8, "range": "69.2 kJ/mol, 22% of their mean size", "signs": "agree"}, "entropy_at_298_K_J_mol_K": -218.1, "parting": ["Mo–O 1.95 Å, order 0.76"], "forming": ["Si–O 1.62 Å, order 1.28"], "other_bonds_between_the_two": ["Mo–O 2.19 Å, order 0.30"], "charge_on_the_first_reactants_atoms_e": -0.28, "spin_on_them": 0.98}, {"what": "the reactants' complex", "enthalpy_over_the_free_reactants_at_298_K_kJ_mol": {"ωB97M-V": -31.0, "PW6B95-D3(BJ)": -39.8, "PBE0-D3(BJ)": -29.3, "r²SCAN-D4": -23.3, "range": "16.5 kJ/mol, 53% of their mean size", "signs": "agree"}, "entropy_at_298_K_J_mol_K": -213.0, "parting": ["Mo–O 1.67 Å, order 1.90"], "forming": ["Si–O 3.02 Å, order 0.00"], "other_bonds_between_the_two": ["Mo–O 2.54 Å, order 0.15"], "charge_on_the_first_reactants_atoms_e": 0.07, "spin_on_them": 0.01}]}], "rates": {"no_saddle": "The methods enter only by the reaction's free energy, so their agreement says nothing of the rate's error.", "°C": [100, 200, 300, 400], "log10_rate_constant_cm3_per_molecule_and_s": {"ωB97M-V": [-15.6, -14.0, -13.0, -12.2], "PW6B95-D3(BJ)": [-19.7, -17.3, -15.7, -14.5], "PBE0-D3(BJ)": [-20.5, -17.9, -16.1, -14.9], "r²SCAN-D4": [-26.3, -22.4, -19.9, -18.1], "CCSD(T)": [-22.3, -19.3, -17.3, -15.9], "range": [10.7, 8.4, 6.9, 5.9]}, "ωB97M-V_log10_chance_per_collision": [-5.9, -4.4, -3.4, -2.7], "ωB97M-V_limited_at_300_°C_by": "the products' parting, so this is only a ceiling, and the need to line up can make the real rate far lower"}, "doubts": ["Some of these results are doubtful; see the notes after them."], "notes_on_the_results": {"doubts": ["The pair has a bound form at -352 kJ/mol in ωB97M-V, far under both the free reactants and the products. Unless only a cap holds that, the molecule may stay on the site instead, or react in another way.", "At 100 °C and 1 bar a complex's free energy in ωB97M-V is 271 kJ/mol under both the free reactants' and the products'. So once collisions have cooled it the pair can be held there, and the products may come far more slowly than this rate, which counts only free reactants."]}, "run_times": ["search over shapes, conformers and spins, with the learned potential OrbMol-v2, 4 runs (4 to 17 atoms): 17 to 60 s each on 4 vCPUs (AMD EPYC, Intel Xeon).", "ωB97X-D3(BJ) relaxations and vibrations, and single points in four functionals, in PySCF, 2 runs (5 to 16 atoms): 280 to 1,794 s each on 8 vCPUs (AMD EPYC).", "ωB97X-D3(BJ) relaxations and vibrations, and single points in four functionals, in PySCF, 2 runs (4 to 17 atoms): 697 to 2,027 s each on 16 vCPUs (AMD EPYC, Intel Xeon).", "search for a reaction's path, with the learned potential OrbMol-v2 (21 atoms): 649 s on 16 vCPUs (AMD EPYC).", "ωB97X-D3(BJ) single points along a path, in PySCF (21 atoms): 5,906 s on 32 vCPUs (AMD EPYC).", "ωB97X-D3(BJ) relaxation of a complex, its vibrations, and single points in four functionals, in PySCF, 2 runs (21 atoms): 7,153 to 8,248 s each on 32 vCPUs (AMD EPYC).", "CCSD(T) in a triple-zeta basis, and MP2 in that and a quadruple-zeta one, in PySCF (5 atoms): 796 s on 8 vCPUs (AMD EPYC).", "CCSD(T) in a triple-zeta basis, and MP2 in that and a quadruple-zeta one, in PySCF, 2 runs (16 to 17 atoms): 6,995 to 15,304 s each on 32 vCPUs (AMD EPYC).", "CCSD(T) in a triple-zeta basis, and MP2 in that and a quadruple-zeta one, in PySCF (4 atoms): 713 s on 16 vCPUs (AMD EPYC)."]}